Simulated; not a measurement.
{"material": "Fm-3m Pt(100) on Pbcn MgTe₂O₅(110)", "family": "metals on semiconductors and insulators", "design": {"substrate": "MgTe2O5", "film": "Pt", "fit": 1}, "method": "One abrupt interface between two stoichiometric slabs in vacuum, at 0 K, with the film strained to the substrate. Indices are on the axes of each space group's standard setting. Each crystal was relaxed beforehand in r²SCAN+rVV10 in VASP. The learned potential PET-MAD ranked its faces and endings, and with D3 chose the arrangement, and but for magnetic metals and some other magnets set the film's thinning and inner displacements and each slab's far face, which DFT holds as they are. r²SCAN+rVV10 in our DFT code (PAW, 480 eV, dipole correction) relaxed up to 6 Å on each side of the interface, and the same atoms of each slab alone, for up to three pairs of endings. The values are those of the pair with the highest work of separation less the cost of its two cuts, which is the potential's less what the bare slabs gain in DFT. Band edges are those of the unstrained bulk crystals in HSE06, plus any spin–orbit shift from r²SCAN in VASP, lined up by the atoms' potentials in each slab's middle, and followed to the interface along any field there.", "check_against_measurements": {"summary": "The barriers were compared with published measurements on 249 pairs, whatever face was measured and with a pair's two barriers related by its measured gap, and were 0.45 eV off for electrons and 0.53 for holes (root mean square), with the largest misses on wide gaps. Their differences between two substrates under one metal beat predicting none, though for electrons only narrowly without the gaps of over 5 eV, but those between two metals on one substrate didn't: they were 0.44 eV off against 0.38, though 70% of those measured at 0.2 eV or more had the right sign. The works were compared with those of 62 pairs, mostly from liquid drops on ceramics or glass and then raised by 28% (the median by which the solid metals' calculated surface energies exceed their liquids' measured surface tensions), and were 0.76 J/m² too high on average, most of all on nitrides, SiC and diamond, and their differences were worse than predicting none (1.04 against 0.54 J/m²). The dipole is unchecked. Where two metals' barriers were calculated to differ by 0.65 eV or more, the measured difference was typically a third of that, so a ranking of metals is the calculation's, and may not hold in real contacts. The 25 electron barriers that were calculated at 0.6 eV or less, with 1.5 eV or more for holes, were 0.5 eV too low on average. About a fifth of the library was added after this comparison: most of its magnets, ordered alloys and semimetals, every crystal of over 24 atoms, and those with Pr, Nd or a noble gas. Eleven electron barriers with those metals, seven of them Cr's, were then 0.77 eV off, or 0.43 without Cr on BN, which was 2.2 eV too low. Three more were stopped unfinished.", "properties": {"electron barrier": {"bar": "missed, with an error in a change of substrate of 0.63 eV, against a bar of 0.40 and 1.31 for predicting no change", "least_change_taken_as_resolved": "0.65 eV"}, "hole barrier": {"bar": "missed, with an error in a change of substrate of 0.80 eV, against a bar of 0.40 and 1.71 for predicting no change", "least_change_taken_as_resolved": "0.8 eV"}}, "failed": {"a barrier's change between two metals on one substrate": "an error of 0.44 eV, against a bar of 0.40 and 0.38 for predicting no change", "work of separation": "an error in a change of 1.04 J/m², against a bar of 0.45 and 0.54 for predicting no change"}}, "known_limit": "Against measurements of liquid metals on crystals with a gap, this method's works of separation did worse than predicting no change. They are those of ideal, clean faces, and can be many times the measured ones, above all on diamond, SiC and nitrides.", "warnings": ["Only those faces of MgTe₂O₅ that have small cells were tried, so it may have one of lower energy.", "Nothing tests how far the two crystals would react in time, or whether this interface could be grown. Other faces, endings or oxygen contents can give very different values."], "caution": "Some of these results are doubtful; see the notes after them.", "substrate": {"formula": "MgTe2O5", "space_group": "Pbcn", "lattice_lengths_A": [7.217, 10.587, 5.939], "face": "(110)", "cells_in_the_ending": 1, "outer_planes_before_relaxing": "Mg₂O₂, O₂ at 0.4 Å, Te₂O₂ at 1.2 Å, O₄ at 2.4 Å (the cut goes through a plane of Mg₂O₄, and leaves it partly filled, with Mg₂O₂)", "on_the_relaxed_bare_face": "each element's outermost atom lies at a depth of 0.0 Å for O, 0.6 Å for Mg and 0.8 Å for Te", "hse06_gap_eV": 3.27, "r2scan_rvv10_gap_without_spin_orbit_coupling_eV": 2.68, "spin_orbit_coupling_included": true, "bare_ionisation_energy_eV": 6.46, "bare_electron_affinity_eV": 3.19}, "film": {"formula": "Pt", "space_group": "Fm-3m", "lattice_lengths_A": [3.935, 3.935, 3.935], "face": "(100)", "cells_in_the_ending": 1, "outer_planes_before_relaxing": "Pt, Pt at 2.0 Å", "note": "The lattice lengths are the unstrained crystal's, and the bare levels the strained film's.", "bare_work_function_eV": 5.82}, "fit": "10 cells of Pt(100) on 1 of MgTe₂O₅(110), with [01-3] along [001], in 76.1 Å² and 188 atoms; the film is strained by +2.9% and −4.5% in the plane and +1.6% along its normal", "values": {"electron_barrier_eV": 2.64, "hole_barrier_eV": 0.63, "work_of_separation_J_per_m2": 0.99, "shortest_distance_across_A": 2.08, "interface_dipole_eV": -0.02}, "standard_errors": {}, "definitions": {"electron_barrier_eV": "The substrate's conduction edge less the Fermi level.", "hole_barrier_eV": "The Fermi level less the substrate's valence edge.", "work_of_separation_J_per_m2": "The energy to part the interface into two relaxed slabs, with the film still strained.", "shortest_distance_across_A": "The shortest distance between an atom of the substrate and one of the film.", "interface_dipole_eV": "How far joining raises the film's levels against the substrate's, from where a common vacuum level puts them."}, "search": ["the learned potential PET-MAD, with D3's dispersion, relaxed 32 placings, and has a work of separation of 0.94 J/m² for this one", "MgTe₂O₅ ends, before relaxing and in one cell of its face, in Mg₂O₂, O₂ at 0.4 Å, Te₂O₂ at 1.2 Å, O₄ at 2.4 Å (the cut goes through a plane of Mg₂O₄, and leaves it partly filled, with Mg₂O₂)"], "other_endings": [], "bonding": "shortest distance across 2.08 Å (Pt–O, the film's atom first); contacts within 1.17 times their covalent radii and 0.7 Å of both atoms' shortest: Pt–O 6.6 per nm² at 2.08–2.26 Å, Pt–Te 2.6 per nm² at 2.65–2.77 Å, Pt–Mg 3.9 per nm² at 3.01–3.18 Å", "structure": {"cell_A": [[5.939, 0.0, 0.0], [0.0, 12.813, 0.0], [0.0, 0.0, 50.4]], "symbols": "O O Mg Mg O O Te Te O O O O O O Te Te Te Te O O O O O O Te Te O O Mg Mg O O O O Mg Mg O O Te Te O O O O O O Te Te Te Te O O O O O O Te Te O O Mg Mg O O O O Mg Mg O O Te Te O O O O O O Te Te Te Te O O O O O O Te Te O O Mg Mg O O O O Mg Mg O O Te Te O O O O O O Te Te Te Te O O O O O O Te Te O O Mg Mg O O Pt Pt Pt Pt Pt Pt Pt Pt Pt Pt Pt Pt Pt Pt Pt Pt Pt Pt Pt Pt Pt Pt Pt Pt Pt Pt Pt Pt Pt Pt Pt Pt Pt Pt Pt Pt Pt Pt Pt Pt Pt Pt Pt Pt Pt Pt Pt Pt Pt Pt Pt Pt Pt Pt Pt Pt Pt Pt Pt Pt", "substrate_atoms": 128, "positions_from_the_learned_potential_A": [[4.53, 12.15, 7.45], [4.38, 5.75, 7.44], [4.42, 3.89, 8.04], [4.49, 10.3, 8.05], [3.87, 8.57, 7.48], [5.03, 2.16, 7.48], [5.6, 0.61, 8.28], [3.31, 7.01, 8.29], [2.67, 3.51, 8.85], [0.3, 9.92, 8.85], [5.15, 4.28, 9.87], [3.75, 10.68, 9.87], [4.3, 7.09, 9.99], [4.62, 0.67, 9.99], [0.03, 5.9, 10.33], [2.93, 12.3, 10.33], [0.07, 9.75, 10.67], [2.9, 3.34, 10.67], [1.45, 8.35, 10.89], [1.52, 1.95, 10.89], [1.12, 11.24, 11.17], [1.85, 4.83, 11.17], [3.29, 12.26, 12.17], [5.62, 5.85, 12.17], [0.04, 2.2, 12.21], [2.93, 8.61, 12.21], [2.66, 6.96, 13.03], [0.31, 0.55, 13.03], [1.48, 11.7, 13.15], [1.48, 5.3, 13.15], [1.09, 3.22, 13.4], [1.88, 9.63, 13.4], [4.85, 8.35, 13.57], [4.06, 1.95, 13.57], [4.45, 12.69, 13.82], [4.45, 6.28, 13.82], [3.26, 4.61, 13.98], [5.64, 11.01, 13.98], [5.9, 9.35, 14.75], [3.0, 2.94, 14.75], [2.67, 12.17, 14.77], [0.3, 5.76, 14.77], [4.85, 0.4, 15.84], [4.06, 6.8, 15.84], [4.45, 3.22, 16.1], [4.45, 9.63, 16.1], [5.9, 1.86, 16.34], [3.0, 8.27, 16.34], [0.03, 5.65, 16.6], [2.94, 12.06, 16.6], [1.48, 4.29, 16.83], [1.48, 10.7, 16.83], [1.09, 7.12, 17.09], [1.88, 0.71, 17.09], [3.26, 8.16, 18.17], [5.64, 1.75, 18.17], [0.03, 10.98, 18.19], [2.94, 4.57, 18.19], [2.67, 2.91, 18.95], [0.3, 9.31, 18.95], [1.48, 7.64, 19.11], [1.48, 1.23, 19.11], [1.09, 11.97, 19.37], [1.88, 5.57, 19.37], [4.85, 4.29, 19.53], [4.06, 10.7, 19.53], [4.45, 8.62, 19.79], [4.45, 2.22, 19.79], [3.26, 0.54, 19.94], [5.64, 6.95, 19.94], [5.9, 5.28, 20.71], [3.0, 11.69, 20.71], [2.67, 8.1, 20.73], [0.3, 1.7, 20.73], [4.85, 9.14, 21.81], [4.06, 2.74, 21.81], [4.45, 11.97, 22.06], [4.45, 5.56, 22.06], [5.9, 10.61, 22.3], [3.0, 4.2, 22.3], [0.03, 1.59, 22.56], [2.94, 7.99, 22.56], [1.48, 0.23, 22.8], [1.48, 6.64, 22.8], [1.09, 3.05, 23.06], [1.88, 9.46, 23.06], [3.26, 4.09, 24.13], [5.64, 10.5, 24.13], [0.03, 6.91, 24.15], [2.94, 0.51, 24.15], [2.67, 11.65, 24.92], [0.3, 5.25, 24.92], [1.48, 3.57, 25.08], [1.48, 9.98, 25.08], [1.09, 7.91, 25.33], [1.88, 1.5, 25.33], [4.85, 0.22, 25.5], [4.06, 6.63, 25.5], [4.43, 4.55, 25.78], [4.48, 10.96, 25.78], [3.28, 9.3, 25.83], [5.62, 2.89, 25.87], [5.92, 1.24, 26.7], [2.99, 7.67, 26.68], [2.63, 4.0, 26.68], [0.39, 10.4, 26.71], [4.79, 5.04, 27.8], [4.14, 11.39, 27.79], [4.45, 7.96, 27.99], [4.47, 1.48, 28.07], [5.85, 6.54, 28.15], [3.1, 0.06, 28.27], [0.22, 10.23, 28.56], [2.73, 3.9, 28.53], [1.91, 9.16, 28.83], [1.05, 2.86, 28.71], [0.91, 11.91, 29.02], [1.98, 5.59, 28.89], [3.29, 12.74, 30.12], [5.67, 6.62, 30.0], [5.85, 2.99, 30.49], [3.2, 9.25, 30.48], [2.67, 7.5, 31.02], [0.74, 1.37, 30.97], [1.5, 12.33, 30.85], [1.4, 6.05, 30.77], [1.42, 4.05, 31.05], [1.71, 10.27, 31.19], [0.23, 10.01, 42.96], [4.39, 9.37, 41.01], [0.23, 10.01, 39.02], [4.37, 9.35, 37.05], [0.2, 9.99, 35.06], [4.36, 9.41, 32.94], [1.42, 12.57, 42.96], [5.58, 11.93, 41.01], [1.42, 12.57, 39.02], [5.57, 11.92, 37.05], [1.44, 12.58, 35.08], [5.53, 11.84, 33.13], [3.8, 11.29, 42.96], [2.01, 10.65, 41.01], [3.79, 11.29, 39.02], [2.0, 10.66, 37.05], [3.78, 11.29, 35.1], [2.09, 10.83, 33.14], [0.23, 3.6, 42.96], [4.39, 2.96, 41.01], [0.23, 3.6, 39.02], [4.39, 2.98, 37.02], [0.25, 3.6, 35.0], [4.54, 3.0, 32.86], [2.61, 2.32, 42.96], [0.83, 1.68, 41.01], [2.6, 2.32, 39.02], [0.83, 1.7, 37.03], [2.63, 2.33, 34.97], [0.84, 1.45, 33.05], [4.99, 1.04, 42.96], [3.2, 0.4, 41.01], [4.98, 1.04, 39.02], [3.21, 0.43, 37.05], [5.01, 1.07, 35.08], [3.36, 0.52, 33.05], [1.42, 6.17, 42.96], [5.58, 5.52, 41.01], [1.42, 6.17, 39.02], [5.55, 5.5, 37.03], [1.42, 6.17, 35.05], [5.62, 5.52, 33.1], [3.8, 4.89, 42.96], [2.01, 4.24, 41.01], [3.79, 4.88, 39.02], [2.0, 4.24, 37.0], [3.75, 4.86, 34.96], [2.16, 4.27, 32.99], [2.61, 8.73, 42.96], [0.83, 8.09, 41.01], [2.6, 8.73, 39.02], [0.8, 8.08, 37.03], [2.58, 8.74, 35.04], [0.72, 8.04, 33.15], [4.99, 7.45, 42.96], [3.2, 6.81, 41.01], [4.98, 7.45, 39.02], [3.18, 6.79, 37.03], [4.92, 7.41, 35.06], [3.31, 6.91, 32.96]], "relaxed_positions_A": [[4.53, 12.15, 7.45], [4.38, 5.75, 7.44], [4.42, 3.89, 8.04], [4.49, 10.3, 8.05], [3.87, 8.57, 7.48], [5.03, 2.16, 7.48], [5.6, 0.61, 8.28], [3.31, 7.01, 8.29], [2.67, 3.51, 8.85], [0.3, 9.92, 8.85], [5.15, 4.28, 9.87], [3.75, 10.68, 9.87], [4.3, 7.09, 9.99], [4.62, 0.67, 9.99], [0.03, 5.9, 10.33], [2.93, 12.3, 10.33], [0.07, 9.75, 10.67], [2.9, 3.34, 10.67], [1.45, 8.35, 10.89], [1.52, 1.95, 10.89], [1.12, 11.24, 11.17], [1.85, 4.83, 11.17], [3.29, 12.26, 12.17], [5.62, 5.85, 12.17], [0.04, 2.2, 12.21], [2.93, 8.61, 12.21], [2.66, 6.96, 13.03], [0.31, 0.55, 13.03], [1.48, 11.7, 13.15], [1.48, 5.3, 13.15], [1.09, 3.22, 13.4], [1.88, 9.63, 13.4], [4.85, 8.35, 13.57], [4.06, 1.95, 13.57], [4.45, 12.69, 13.82], [4.45, 6.28, 13.82], [3.26, 4.61, 13.98], [5.64, 11.01, 13.98], [5.9, 9.35, 14.75], [3.0, 2.94, 14.75], [2.67, 12.17, 14.77], [0.3, 5.76, 14.77], [4.85, 0.4, 15.84], [4.06, 6.8, 15.84], [4.45, 3.22, 16.1], [4.45, 9.63, 16.1], [5.9, 1.86, 16.34], [3.0, 8.27, 16.34], [0.03, 5.65, 16.6], [2.94, 12.06, 16.6], [1.48, 4.29, 16.83], [1.48, 10.7, 16.83], [1.09, 7.12, 17.09], [1.88, 0.71, 17.09], [3.26, 8.16, 18.17], [5.64, 1.75, 18.17], [0.03, 10.98, 18.19], [2.94, 4.57, 18.19], [2.67, 2.91, 18.95], [0.3, 9.31, 18.95], [1.48, 7.64, 19.11], [1.48, 1.23, 19.11], [1.09, 11.97, 19.37], [1.88, 5.57, 19.37], [4.85, 4.29, 19.53], [4.06, 10.7, 19.53], [4.45, 8.62, 19.79], [4.45, 2.22, 19.79], [3.26, 0.54, 19.94], [5.64, 6.95, 19.94], [5.9, 5.28, 20.71], [3.0, 11.69, 20.71], [2.67, 8.1, 20.73], [0.3, 1.7, 20.73], [4.85, 9.14, 21.81], [4.06, 2.74, 21.81], [4.45, 11.97, 22.06], [4.45, 5.56, 22.06], [5.9, 10.61, 22.3], [3.0, 4.2, 22.3], [0.03, 1.59, 22.56], [2.94, 7.99, 22.56], [1.48, 0.23, 22.8], [1.48, 6.64, 22.8], [1.09, 3.05, 23.06], [1.88, 9.46, 23.06], [3.26, 4.09, 24.13], [5.64, 10.5, 24.13], [0.03, 6.91, 24.15], [2.94, 0.51, 24.15], [2.67, 11.65, 24.92], [0.3, 5.25, 24.92], [1.48, 3.57, 25.08], [1.48, 9.98, 25.08], [1.09, 7.91, 25.33], [1.88, 1.5, 25.33], [4.85, 0.22, 25.5], [4.06, 6.63, 25.5], [4.42, 4.54, 25.73], [4.48, 10.95, 25.77], [3.28, 9.29, 25.87], [5.61, 2.88, 25.83], [5.91, 1.25, 26.67], [2.99, 7.65, 26.67], [2.59, 4.04, 26.7], [0.35, 10.36, 26.73], [4.76, 4.98, 27.74], [4.1, 11.42, 27.78], [4.48, 7.89, 28.0], [4.47, 1.51, 28.02], [5.81, 6.47, 28.16], [3.1, 0.12, 28.22], [0.16, 10.24, 28.57], [2.83, 3.94, 28.54], [1.76, 9.11, 28.9], [1.05, 3.01, 28.76], [0.91, 11.9, 28.98], [2.22, 5.65, 28.99], [3.29, 12.88, 30.05], [5.62, 6.36, 30.0], [5.9, 3.01, 30.48], [3.08, 9.19, 30.58], [2.13, 7.7, 31.43], [0.72, 1.37, 30.99], [1.54, 12.41, 30.77], [1.42, 5.98, 30.76], [1.47, 4.02, 31.13], [1.77, 10.43, 31.18], [0.26, 10.06, 42.99], [4.41, 9.42, 41.05], [0.25, 10.06, 39.06], [4.4, 9.39, 37.09], [0.23, 10.02, 35.07], [4.34, 9.44, 32.9], [1.45, 12.63, 42.99], [5.6, 11.98, 41.05], [1.44, 12.62, 39.06], [5.59, 11.96, 37.09], [1.46, 12.63, 35.16], [5.52, 11.86, 33.22], [3.82, 11.34, 42.99], [2.04, 10.7, 41.05], [3.82, 11.34, 39.06], [2.03, 10.7, 37.09], [3.8, 11.31, 35.16], [2.1, 10.94, 33.16], [0.26, 3.66, 42.99], [4.41, 3.01, 41.05], [0.25, 3.66, 39.06], [4.42, 3.04, 37.06], [0.28, 3.64, 35.04], [4.58, 3.05, 32.91], [2.63, 2.38, 42.99], [0.85, 1.73, 41.05], [2.63, 2.37, 39.06], [0.85, 1.75, 37.07], [2.64, 2.38, 35.02], [0.83, 1.43, 33.08], [5.01, 1.09, 42.99], [3.23, 0.45, 41.05], [5.0, 1.09, 39.06], [3.24, 0.5, 37.09], [5.03, 1.13, 35.14], [3.36, 0.58, 33.15], [1.45, 6.22, 42.99], [5.6, 5.58, 41.05], [1.44, 6.22, 39.06], [5.59, 5.56, 37.07], [1.45, 6.22, 35.11], [5.64, 5.54, 33.19], [3.82, 4.94, 42.99], [2.04, 4.3, 41.05], [3.82, 4.94, 39.06], [2.04, 4.29, 37.06], [3.8, 4.91, 35.06], [2.18, 4.36, 33.08], [2.63, 8.78, 42.99], [0.85, 8.14, 41.05], [2.63, 8.78, 39.06], [0.85, 8.13, 37.06], [2.61, 8.79, 35.05], [0.69, 8.06, 33.14], [5.01, 7.5, 42.99], [3.23, 6.86, 41.05], [5.0, 7.5, 39.06], [3.23, 6.86, 37.06], [4.99, 7.51, 35.1], [3.34, 6.88, 33.08]], "largest_force_eV_per_A": 0.129}, "notes_on_the_results": {"warnings": ["MgTe₂O₅'s bare levels, and so the dipole, are those of its partly filled plane, and may be far from a real surface's. So may the line-up, where the crystals hardly bond."]}, "run_times": ["structure search with the learned potential PET-MAD and D3 (188 atoms): 354 s on 16 vCPUs (AMD EPYC).", "r²SCAN+rVV10 potentials and edges of a bulk crystal in our DFT code (32 atoms): 8 s on 16 vCPUs (AMD EPYC).", "HSE06 band edges of a bulk crystal in our DFT code (32 atoms): 12 s on 60 vCPUs (AMD EPYC).", "r²SCAN+rVV10 relaxation of a slab in our DFT code, 3 runs (60 to 188 atoms): 104 to 2,217 s each on 16 vCPUs (AMD EPYC, Intel Xeon).", "r²SCAN+rVV10 single point of a slab in our DFT code (188 atoms): 575 s on 60 vCPUs (Intel Xeon).", "r²SCAN+rVV10 single point of a slab in our DFT code, 2 runs (60 to 128 atoms): 144 to 318 s each on 16 vCPUs (Intel Xeon)."]}